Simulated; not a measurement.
{"formula": "FrTl2Cl3", "space_group": "I4/mmm", "property": "orbital make-up of the electronic states", "method": {"name": "r²SCAN+rVV10, with Löwdin's projections of the states", "program": "our DFT code", "known_error": "In our tests on 61 crystals, our DFT code and VASP agreed within 0.05 eV on a centre and 1 point on a share nine times in ten, but another choice of orbitals often changes a share by 10 to 60% of itself, and typically moves a centre by 0.1 eV, or by 0.3 for an early metal's d and 0.7 for a metal's p."}, "notes": ["Our DFT code projects the states on free atoms' orbitals, made orthogonal by Löwdin's method, and our own script averages over energy, so counts and shares are approximate.", "A shell's centre is the mean energy of the middle 80% of its filled states, over all its element's atoms, and its marks are the means around their 10% and 90% points. Its count includes its share of the bonds, so a formally empty shell has one too.", "Energies are from the valence-band top, and states are counted down to −17 eV. A shell may have gaps between its marks, so its centre is a mean and needn't be a level. Weight in a distant band can pull a mark far out, and the centre too.", "The shares of the highest filled and the lowest empty state are means over any states that are degenerate with them. Those within 0.3 eV can differ, since a flatter band nearby can outweigh that state.", "The rest of the states lies in shells that aren't named, such as most elements' outer s, or in no orbital, as between the atoms. Most metals' empty p shells aren't projected on, so their neighbours' counts and shares take in part of that weight.", "These states are calculated without spin–orbit coupling, which would split Tl 6p.", "The remaining notes are on the crystal's structure and ground state.", "Nearly all the compounds of Fr from which the hull is built are copies of like elements' compounds, so a missing competing phase is likelier than usual.", "Without spin–orbit coupling, the gap in r²SCAN+rVV10 of a halide of Tl or Pb is typically about 10% too narrow.", "With spin–orbit coupling a gap in r²SCAN+rVV10 is usually too narrow, so it needn't be nearer the real one than the gap without."], "structure": {"cell": {"a": 4.709, "c": 19.693}, "sites": [["Fr", "2a", 0, 0, 0], ["Tl", "4e", 0, 0, 0.3314], ["Cl", "2b", 0, 0, 0.5], ["Cl", "4e", 0, 0, 0.1774]], "relaxed_in": "r²SCAN+rVV10", "starting_structure": "a guess, made by putting other elements into another crystal's structure, with its cell estimated from like compounds, by learned potentials and a fit to DFT's volumes"}, "values": {"filled_shells": {"Tl 6s": {"electrons_per_atom": 1.9, "centre_eV": -3.39, "lower_mark_eV": -4.4, "upper_mark_eV": -0.5}, "Tl 6p": {"electrons_per_atom": 0.7, "centre_eV": null, "lower_mark_eV": null, "upper_mark_eV": -1.3}, "Cl 3p": {"electrons_per_atom": 5.6, "centre_eV": -1.52, "lower_mark_eV": -3.0, "upper_mark_eV": -0.6}}, "shares_within_0.3_eV_of_the_valence_band_top_percent": {"Cl 3p": 67, "Tl 6s": 30, "Tl 6p": 1, "the rest": 1}, "shares_within_0.3_eV_of_the_conduction_band_bottom_percent": {"Tl 6p": 82, "Cl 3p": 4, "Tl 6s": 1, "the rest": 13}, "shares_of_the_highest_filled_state_percent": {"Cl 3p": 66, "Tl 6s": 32, "the rest": 1}, "shares_of_the_lowest_empty_state_percent": {"Tl 6p": 81, "Cl 3p": 3, "the rest": 15}}, "ground_state": {"method": "r²SCAN+rVV10", "program": "our DFT code", "energy_above_hull_meV_per_atom": 72, "magnetic_order": "none"}, "notes_on_the_results": {"notes": ["Part of Tl 6p lies far down, among the s bands, which pull its lower mark down to −13.9 eV, and can pull its centre too, which comes out at −3.89 eV, so neither is given as a value."]}, "run_times": {"this_property": ["Our DFT code, r²SCAN+rVV10 single point with density of states (6 atoms, 6×6×6 k-mesh, 12×12×12 k-mesh for the density of states): 16 s on 16 vCPUs (Intel Xeon)."]}}